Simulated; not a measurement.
{"formula": "Hf2TiRh3", "space_group": "Immm", "property": "orbital make-up of the electronic states", "method": {"name": "r²SCAN, with Löwdin's projections of the states", "program": "our DFT code", "known_error": "In our tests on 61 crystals, our DFT code and VASP agreed within 0.05 eV on a centre and 1 point on a share nine times in ten, but another choice of orbitals often changes a share by 10 to 60% of itself, and typically moves a centre by 0.1 eV, or by 0.3 for an early metal's d and 0.7 for a metal's p."}, "notes": ["Our DFT code projects the states on free atoms' orbitals, made orthogonal by Löwdin's method, and our own script averages over energy, so counts and shares are approximate.", "A shell's centre is the mean energy of the middle 80% of its filled states, over all its element's atoms, and its marks are the means around their 10% and 90% points. Its count includes its share of the bonds, so a formally empty shell has one too.", "Energies are from the Fermi level, and states are counted down to −12 eV, or −17 for Hf 5d and Ti 3d. A shell may have gaps between its marks, so its centre is a mean and needn't be a level. Weight in a distant band can pull a mark far out, and the centre too.", "Densities of states are of both spins, and are converged to about 5%, except beside narrow peaks and in dips. Those at the Fermi level are averaged over about 0.1 eV, so beside a steep edge they take in its tail.", "The rest of the states lies in shells that aren't named, such as most elements' outer s, or in no orbital, as between the atoms. Most metals' empty p shells aren't projected on, so their neighbours' counts and shares take in part of that weight.", "These states are calculated without spin–orbit coupling, which would split Hf 5d."], "structure": {"cell": {"a": 3.144, "b": 4.334, "c": 14.681}, "sites": [["Hf", "4i", 0, 0, 0.3262], ["Ti", "2b", 0, 0.5, 0.5], ["Rh", "2d", 0.5, 0, 0.5], ["Rh", "4i", 0, 0, 0.1394]], "relaxed_in": "r²SCAN", "starting_structure": "a guess, made by putting other elements into another crystal's structure, and relaxing or resizing it with learned potentials"}, "values": {"filled_shells": {"Hf 5d": {"electrons_per_atom": 2.9, "centre_eV": -2.64, "lower_mark_eV": -4.7, "upper_mark_eV": -0.4}, "Ti 3d": {"electrons_per_atom": 2.7, "centre_eV": -2.7, "lower_mark_eV": -4.7, "upper_mark_eV": -0.4}, "Rh 4d": {"electrons_per_atom": 8.3, "centre_eV": -3.18, "lower_mark_eV": -4.6, "upper_mark_eV": -1.6}}, "states_at_the_fermi_level_per_eV_per_atom": 0.44, "mean_states_per_eV_per_atom_in_ranges_from_the_fermi_level": {"−1.5 to 0 eV": 0.59, "−0.3 to 0 eV": 0.59, "0 to 0.3 eV": 0.34, "0 to 1.5 eV": 0.87}, "shares_at_the_fermi_level_percent": {"Hf 5d": 36, "Ti 3d": 22, "Rh 4d": 20, "the rest": 21}, "states_at_the_fermi_level_per_eV_per_atom_of_its_element": {"Hf 5d": 0.48, "Ti 3d": 0.58, "Rh 4d": 0.18}}, "ground_state": {"method": "r²SCAN", "program": "our DFT code", "energy_above_hull_meV_per_atom": 0, "magnetic_order": "none"}, "notes_on_the_results": {"notes": ["Within 1.5 eV of the Fermi level the density of states, per eV and atom and averaged over about 0.1 eV, is highest (1.51) at +1.35 eV. Within 1.5 eV of the Fermi level it is lowest (0.32) at +0.25 eV."]}, "run_times": {"this_property": ["Our DFT code, r²SCAN single point with density of states (6 atoms, 12×12×12 k-mesh, 21×21×21 k-mesh for the density of states): 52 s on 16 vCPUs (AMD EPYC)."]}}